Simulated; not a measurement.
{"what": "One Ar atom of 25 eV hits Si₀.₅Ge₀.₅(100)-(2×1), with one Cl on each dimer atom, along the normal, as an ion from a plasma would", "aimed_at": "a point 0.1 Å from the middle of the widest gap between the top atoms", "series": "Other records change one of the energy, the projectile, the angle, the aim and the surface.", "method": "Born–Oppenheimer dynamics on r²SCAN forces from plane-wave PAW DFT in VASP, at a cutoff of 400 eV, with the PAW files Si_GW, Ge_d, H_GW, Cl_h and Ar_GW, the Γ point, Gaussian smearing of 0.08 eV and no dipole correction. Our script moved the atoms by velocity Verlet, with a varying time step. The slab was relaxed in r²SCAN, to forces of 0.04 eV/Å, and starts at rest, with no thermal or zero-point motion. The Ar arrives as a neutral atom with 25 eV far from the surface, and stands for an ion that has been neutralised on its way in. The atoms at the slab's back are on weak springs, with friction and a mass of at least 16 daltons, so that they take up the shock as a deep solid would. Atoms over 6.3 Å to the side of the first contact have a weaker friction, which takes up what would have spread sideways, unless the projectile has touched them or they're off their sites. Spin-polarised states are tried as atoms come loose. They're also tried every 70 steps while a bond is broken. If a trial's state is lower, and the atom or group that gains the moment is loose, that gets the difference back as motion, having been pulled back by too high a state. Otherwise the difference is lost. Whatever comes clear of the slab is taken out of the cell, and its energy is corrected for the rest of its way by calculating it and the slab apart. The run ends 60 fs after the last atom had 1 eV or was on its way out, or at a limit of time or steps. It goes on for up to 510 fs after the hardest collision while a halogen, or a projectile heavier than He, is driven in and most of the energy is potential, since it may then rebound. If a bond has changed, an atom other than H is over 2 Å from its place, or the slab has gained or lost an atom, it's then relaxed with its back held, which is a sudden quench.", "surface": "The slab was cut from the bulk crystal, with 7 atomic layers and an H-capped back. The lowest 2 layers and their H are held. The alloy is one random arrangement, with each layer half Ge and every dimer Si–Ge, whereas Ge gathers at a real face. For this impact it was repeated sideways, to 2 times the area. The cell is Ge₅₆Si₅₆Cl₁₆H₃₂, over 245 Å², and 11.2 Å thick. Here only 64 atoms count as its back, and the rest are free.", "known_errors": "This is one trajectory, and no yield or mean. The first collision changes smoothly with the aim and the energy, but what leaves and what damage stays can change wholly with a shift of a few tenths of an Å, as a real surface's vibrations would bring. The surface is undamaged, where one under a plasma is soon disordered. The electrons stay in their ground state, so an ion's neutralisation energy and any heating of the electrons are left out. Along the part of its path that lies no more than 1 Å outside the slab, Lindhard and Scharff's formula puts the projectile's loss to them at 2.2 eV (9% of its energy), which is only a rough guide for so slow an atom. The usual cells' sizes and frictions were tested with the learned potential NEP89 and a ZBL repulsion, on 780 impacts of Ar at 25 to 75 eV on 13 surfaces, against cells of about 800 to 1,500 atoms, which for the amorphous ones were wider but no deeper. The projectile's fate was the same in 97%, and the energy that it kept differed by a mean 0.4% of the impact's. Where either cell lost an atom off its top, both lost as many in about 70%. The counts of broken bonds differed by 28% of their mean. This sort of impact hasn't been checked against measurements.", "depths": "Depths count down from the host's top, which is the highest atom of its own elements in the slab at rest, outside any loose molecule, and are negative above that. Bonds are judged by distance.", "first_atoms_near_the_line_of_flight_in_r²SCAN": [{"atom": "Ge", "depth_Å": 1.21, "off_the_line_by_Å": 1.85, "bonded_to": "3 Ge and 1 Si", "its_shortest_bond_Å": 2.39, "Bader_charge_e": -0.11}, {"atom": "Ge", "depth_Å": 2.55, "off_the_line_by_Å": 0.23, "bonded_to": "3 Ge and 1 Si", "its_shortest_bond_Å": 2.43, "Bader_charge_e": -0.06}, {"atom": "Ge", "depth_Å": 3.93, "off_the_line_by_Å": 1.9, "bonded_to": "3 Ge and 1 Si", "its_shortest_bond_Å": 2.41, "Bader_charge_e": -0.08}, {"atom": "Si", "depth_Å": 6.81, "off_the_line_by_Å": 1.77, "bonded_to": "3 Ge and 1 Si", "its_shortest_bond_Å": 2.37, "Bader_charge_e": 0.26}], "outcome_in_r²SCAN": "The Ar is reflected, and keeps 2.66 eV (10.6% of its energy). Nothing else leaves within 397 fs. Once relaxed, atoms of the slab that have moved by over 1 Å: 1 Ge (it began 2.6 Å beneath the host's top). The furthest move is 4.45 Å. Bonds between its remaining atoms that are broken: 3 Ge–Ge. New ones: 6 Ge–Si and 2 Ge–Ge (2.37 to 2.85 Å).", "the_trajectory_in_r²SCAN": {"fs": 397, "steps": 163, "the_projectile's_greatest_depth_Å": 1.17, "its_closest_approaches_Å": {"Cl": 2.65, "Ge": 1.6, "Si": 3.23}, "falls_to_a_lower_electronic_state": ["0.11 eV at 121 fs"], "what_came_clear": [{"what": "Ar", "through": "the top", "clear_after_fs": 247, "kinetic_energy_far_away_eV": 2.66, "degrees_from_the_normal": 4, "turned_by_degrees": 176, "cost_of_the_rest_of_its_way_when_taken_out_eV": 0.02}], "greatest_kinetic_energy_of_one_of_the_slab's_atoms_eV": {"Si": {"in_the_trajectory": 0.78, "from_a_head-on_collision_of_two_free_atoms": 24.24}, "Ge": {"in_the_trajectory": 11.67, "from_a_head-on_collision_of_two_free_atoms": 22.89}, "Cl": {"in_the_trajectory": 0.13, "from_a_head-on_collision_of_two_free_atoms": 24.91}}, "where_the_energy_is_at_the_end_eV": {"the_motion_of_all_that_left": 2.66, "the_motion_of_all_that_stayed": 3.26, "potential_energy": 10.55, "taken_up_by_friction": 8.69, "lost_in_changes_of_electronic_state": 0.11, "lost_by_the_total's_error": -0.28}, "some_steps": {"columns": ["fs", "the projectile's depth, Å", "its kinetic energy, eV", "its nearest atom, Å", "the slab's kinetic energy, eV", "the potential energy, eV"], "rows": [[1.2, -4.56, 25.03, "Cl 3.72", 0.0, -0.03], [7.1, -3.91, 24.98, "Cl 3.29", 0.0, 0.03], [13.0, -3.26, 24.73, "Cl 2.94", 0.0, 0.31], [19.0, -2.61, 24.19, "Cl 2.71", 0.02, 0.86], [25.0, -1.96, 23.85, "Cl 2.65", 0.08, 1.15], [31.1, -1.31, 24.04, "Cl 2.77", 0.17, 0.89], [37.1, -0.66, 23.78, "Ge 2.68", 0.23, 1.1], [43.3, -0.01, 21.3, "Ge 2.32", 0.28, 3.54], [57.2, 1.09, 3.41, "Ge 1.60", 4.11, 17.7], [70.1, 1.06, 1.1, "Ge 2.22", 14.53, 9.53], [129.8, -0.88, 2.47, "Cl 3.13", 7.32, 14.77], [183.8, -2.68, 2.42, "Cl 3.03", 2.48, 14.9], [237.8, -4.59, 2.68, "Cl 3.90", 3.56, 12.27], [279.8, null, null, null, 4.76, 10.58], [363.8, null, null, null, 3.83, 10.37]]}}, "the_hardest_collision": {"about": "The step with the greatest force on the projectile, before anything had left. Its potential energy counts from the slab at rest and the projectile far away, and is a single point in each method on r²SCAN's structures. ", "fs": 57.2, "depth_Å": 1.09, "nearest_atom": "Ge", "distance_Å": 1.6, "r²SCAN_force_eV_per_Å": 37.2, "the_projectile's_kinetic_energy_eV": 3.41, "potential_energy_eV": {"r²SCAN": 17.7, "r²SCAN+rVV10": 17.47, "PBEsol": 16.63, "RPBE": 18.33}, "the_methods'_spread": "1.70 eV, which is 7% of the impact's energy"}, "afterwards": {"about": "The slab was relaxed in r²SCAN to forces of 0.04 eV/Å, which can leave a few tenths of an eV of strain. The lasting energy is that of this slab, and of each atom or group that was taken out, relaxed and at rest, over the untouched slab's and the free projectile's. The other methods' are single points on r²SCAN's structures. One k-point couples the damage to its periodic images, so each method's value includes +0.31 eV, by which a shifted 2×2 mesh changes r²SCAN's on the same structures.", "lasting_energy_eV (negative is downhill)": {"r²SCAN": 6.92, "r²SCAN+rVV10": 6.88, "PBEsol": 5.88, "RPBE": 6.06}, "methods_on_its_sign": "they agree", "starting_places_with_no_like_atom_within_1_Å": "1 Ge", "the_furthest_moves_of_over_1_Å": ["Ge from -0.23 0.04 -2.55 to -1.64 -1.38 -6.53"]}, "starting_structure": {"about": "36 atoms at and beneath the first contact, relaxed in r²SCAN. All places are in Cartesian Å, with x and y from the aim, and z from the host's top. The line of flight crosses x = y = 0 at z = 0.00.", "cell": [[11.067, 11.067, 0.0], [-11.067, 11.067, 0.0], [0.0, 0.0, 25.2]], "r²SCAN_gap_on_these_k-points_eV": 1.31, "atoms": ["Cl -0.24 -2.77 2.00", "Cl -0.21 2.94 2.00", "Cl -3.01 0.09 1.93", "Cl 2.60 0.17 1.90", "Si -3.48 0.58 0.00", "Ge 4.80 -2.13 -0.01", "Si 3.08 -0.36 -0.02", "Si 2.06 -5.01 -0.02", "Ge 0.31 -3.27 -0.04", "Ge -0.71 3.43 -0.06", "Ge -5.21 2.33 -0.06", "Si -2.48 5.16 -0.07", "Ge 1.26 -1.36 -1.21", "Ge 3.87 -4.04 -1.21", "Ge -1.67 1.51 -1.22", "Ge -4.37 -1.23 -1.28", "Si 4.01 1.39 -1.30", "Si 1.14 4.31 -1.30", "Si -1.53 -4.16 -1.32", "Si 2.58 2.85 -2.51", "Ge -0.23 0.04 -2.55", "Si -2.93 -2.69 -2.58", "Si 5.32 0.09 -2.77", "Si -0.19 -5.46 -2.77", "Ge 2.58 -2.68 -2.78", "Ge -2.97 2.87 -2.78", "Ge 1.20 1.47 -3.93", "Si -1.59 -1.33 -4.02", "Si 3.98 -1.29 -4.08", "Si -1.56 4.25 -4.08", "Ge -4.37 1.44 -4.16", "Ge 1.15 -4.07 -4.16", "Ge -0.21 2.83 -5.41", "Ge 2.58 0.08 -5.43", "Si -2.91 0.06 -5.45", "Si -0.23 -2.65 -5.48"]}, "run_times": ["r²SCAN relaxation in VASP (160 atoms): 1,441 s on 32 vCPUs (AMD EPYC).", "single points of a free atom or molecule in VASP, in several spin states (r²SCAN) (1 atoms): 32 s on 16 vCPUs (AMD EPYC).", "a leg of a r²SCAN trajectory in VASP, 6 runs (161 atoms): 1,276 to 7,792 s each on 32 vCPUs (AMD EPYC, Intel Xeon).", "r²SCAN relaxation in VASP, after an impact (160 atoms): 7,401 s on 32 vCPUs (AMD EPYC).", "single points in VASP (r²SCAN, r²SCAN+rVV10, PBEsol, RPBE), 3 runs (160 to 161 atoms): 435 to 1,359 s each on 32 vCPUs (AMD EPYC, Intel Xeon).", "single points of a free atom or molecule in VASP, in several spin states (r²SCAN, r²SCAN+rVV10, PBEsol, RPBE) (1 atoms): 54 s on 16 vCPUs (AMD EPYC).", "single point in VASP (r²SCAN), 2 runs (160 atoms): 994 to 1,712 s each on 32 vCPUs (Intel Xeon).", "r²SCAN single point in VASP, with Bader's charges by critic2 (160 atoms): 455 s on 32 vCPUs (AMD EPYC)."]}